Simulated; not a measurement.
{"material": "Fd-3m YIr₂(100) on Fm-3m RbI(100)", "family": "metals on semiconductors and insulators", "design": {"substrate": "RbI", "film": "YIr2", "fit": 1}, "method": "One abrupt interface between two stoichiometric slabs in vacuum, at 0 K, with the film strained to the substrate. Indices are on the axes of each space group's standard setting. Each crystal was relaxed beforehand in r²SCAN+rVV10 in VASP. The learned potential PET-MAD ranked its faces and endings, and with D3 chose the arrangement, and but for magnetic metals and some other magnets set the film's thinning and inner displacements and each slab's far face, which DFT holds as they are. r²SCAN+rVV10 in our DFT code (PAW, 480 eV, dipole correction) relaxed up to 6 Å on each side of the interface, and the same atoms of each slab alone, for up to three pairs of endings. The values are those of the pair with the highest work of separation less the cost of its two cuts, which is the potential's less what the bare slabs gain in DFT. Band edges are those of the unstrained bulk crystals in HSE06, plus any spin–orbit shift from r²SCAN in VASP, lined up by the atoms' potentials in each slab's middle, and followed to the interface along any field there.", "check_against_measurements": {"summary": "The barriers were compared with published measurements on 249 pairs, whatever face was measured and with a pair's two barriers related by its measured gap, and were 0.45 eV off for electrons and 0.53 for holes (root mean square), with the largest misses on wide gaps. Their differences between two substrates under one metal beat predicting none, though for electrons only narrowly without the gaps of over 5 eV, but those between two metals on one substrate didn't: they were 0.44 eV off against 0.38, though 70% of those measured at 0.2 eV or more had the right sign. The works were compared with those of 62 pairs, mostly from liquid drops on ceramics or glass and then raised by 28% (the median by which the solid metals' calculated surface energies exceed their liquids' measured surface tensions), and were 0.76 J/m² too high on average, most of all on nitrides, SiC and diamond, and their differences were worse than predicting none (1.04 against 0.54 J/m²). The dipole is unchecked. Where two metals' barriers were calculated to differ by 0.65 eV or more, the measured difference was typically a third of that, so a ranking of metals is the calculation's, and may not hold in real contacts. The 25 electron barriers that were calculated at 0.6 eV or less, with 1.5 eV or more for holes, were 0.5 eV too low on average. About a fifth of the library was added after this comparison: most of its magnets, ordered alloys and semimetals, every crystal of over 24 atoms, and those with Pr, Nd or a noble gas. Eleven electron barriers with those metals, seven of them Cr's, were then 0.77 eV off, or 0.43 without Cr on BN, which was 2.2 eV too low. Three more were stopped unfinished.", "properties": {"electron barrier": {"bar": "missed, with an error in a change of substrate of 0.63 eV, against a bar of 0.40 and 1.31 for predicting no change", "least_change_taken_as_resolved": "0.65 eV"}, "hole barrier": {"bar": "missed, with an error in a change of substrate of 0.80 eV, against a bar of 0.40 and 1.71 for predicting no change", "least_change_taken_as_resolved": "0.8 eV"}}, "failed": {"a barrier's change between two metals on one substrate": "an error of 0.44 eV, against a bar of 0.40 and 0.38 for predicting no change", "work of separation": "an error in a change of 1.04 J/m², against a bar of 0.45 and 0.54 for predicting no change"}}, "known_limit": "Against measurements of liquid metals on crystals with a gap, this method's works of separation did worse than predicting no change. They are those of ideal, clean faces, and can be many times the measured ones, above all on diamond, SiC and nitrides. Our DFT code often warns that a k-mesh, which is shifted off Γ, lacks the crystal's symmetry. For 107 bulk crystals with that warning, the HSE06 gaps were within 0.1 eV of VASP's. Its effect on the slabs is untested.", "warnings": ["Nothing tests how far the two crystals would react in time, or whether this interface could be grown. Other faces, endings or oxygen contents can give very different values."], "substrate": {"formula": "RbI", "space_group": "Fm-3m", "lattice_lengths_A": [7.315, 7.315, 7.315], "face": "(100)", "cells_in_the_ending": 1, "outer_planes_before_relaxing": "RbI, RbI at 3.7 Å", "on_the_relaxed_bare_face": "each element's outermost atom lies at a depth of 0.0 Å for I and 0.0 Å for Rb", "hse06_gap_eV": 4.61, "r2scan_rvv10_gap_without_spin_orbit_coupling_eV": 4.42, "spin_orbit_coupling_included": true, "bare_ionisation_energy_eV": 5.88, "bare_electron_affinity_eV": 1.27}, "film": {"formula": "YIr2", "space_group": "Fd-3m", "lattice_lengths_A": [7.514, 7.514, 7.514], "face": "(100)", "cells_in_the_ending": 1, "outer_planes_before_relaxing": "Y, Ir₂ at 0.9 Å, Y at 1.9 Å, Ir₂ at 2.8 Å", "on_the_relaxed_bare_face": "each element's outermost atom lies at a depth of 0.0 Å for Y and 0.9 Å for Ir", "note": "The lattice lengths are the unstrained crystal's, and the bare levels the strained film's.", "bare_work_function_eV": 3.14}, "fit": "1 cell of YIr₂(100) on 1 of RbI(100), with [01-1] along [011], in 26.8 Å² and 31 atoms; the film is strained by −2.6% and −2.6% in the plane and +3.2% along its normal", "values": {"electron_barrier_eV": 1.22, "hole_barrier_eV": 3.38, "work_of_separation_J_per_m2": 0.83, "shortest_distance_across_A": 3.08, "interface_dipole_eV": 0.64}, "standard_errors": {}, "definitions": {"electron_barrier_eV": "The substrate's conduction edge less the Fermi level.", "hole_barrier_eV": "The Fermi level less the substrate's valence edge.", "work_of_separation_J_per_m2": "The energy to part the interface into two relaxed slabs, with the film still strained.", "shortest_distance_across_A": "The shortest distance between an atom of the substrate and one of the film.", "interface_dipole_eV": "How far joining raises the film's levels against the substrate's, from where a common vacuum level puts them."}, "search": ["the learned potential PET-MAD, with D3's dispersion, relaxed 30 placings of 3 pairs of endings, and has a work of separation of 0.84 J/m² for this one", "RbI ends, before relaxing and in one cell of its face, in RbI, RbI at 3.7 Å", "YIr₂ ends, before relaxing and in one cell of its face, in Y, Ir₂ at 0.9 Å, Y at 1.9 Å, Ir₂ at 2.8 Å"], "other_endings": ["in the same DFT with YIr₂ ending in Ir₂, Y at 0.9 Å, Ir₂ at 1.9 Å, Y at 2.8 Å, which ranks 0.07 J/m² behind: electron barrier 1.08 eV, hole barrier 3.52 eV, dipole +2.45 eV and work of separation 0.75 J/m², with a bare work function of 4.80 eV for YIr₂ and Ir–I nearest across (its joined cell's furthest atom, of Rb, moved 0.17 Å)", "in the same DFT with YIr₂ ending in Ir, Y at 0.9 Å, Ir₂ at 1.9 Å, Y at 2.8 Å (the cut goes through a plane of Ir₂, and leaves it partly filled, with Ir), which ranks 0.28 J/m² behind: electron barrier 0.81 eV, hole barrier 3.80 eV, dipole +1.66 eV and work of separation 0.84 J/m², with a bare work function of 3.74 eV for YIr₂ and Ir–I nearest across (its joined cell's furthest atom, of Ir, moved 0.44 Å)"], "bonding": "shortest distance across 3.08 Å (Y–I, the film's atom first); contacts within 1.17 times their covalent radii and 0.7 Å of both atoms' shortest: Y–I 3.7 per nm² at 3.08 Å, Ir–Rb 7.5 per nm² at 3.75–3.76 Å", "structure": {"cell_A": [[5.173, 0.0, 0.0], [0.0, 5.173, 0.0], [0.0, 0.0, 43.2]], "symbols": "Rb I Rb I Rb I Rb I Rb I Ir Ir Y Ir Ir Y Ir Ir Y Ir Ir Y Ir Ir Y Ir Ir Y Ir Ir Y", "substrate_atoms": 10, "positions_from_the_learned_potential_A": [[0.0, 0.0, 6.64], [2.59, 2.59, 6.62], [2.6, 2.6, 10.28], [5.17, 0.0, 10.29], [0.0, 0.0, 13.94], [2.59, 2.59, 13.94], [2.55, 2.56, 17.49], [5.14, 5.15, 17.78], [5.1, 5.12, 21.57], [2.52, 2.53, 21.1], [1.17, 2.54, 36.58], [3.79, 2.54, 36.57], [5.06, 5.13, 35.97], [2.47, 3.85, 34.73], [2.47, 1.22, 34.75], [5.06, 2.54, 33.86], [3.79, 5.13, 32.85], [1.16, 5.13, 32.84], [2.47, 2.54, 31.87], [5.06, 1.25, 30.88], [5.06, 3.83, 30.89], [2.47, 5.13, 29.92], [1.18, 2.54, 28.95], [3.76, 2.54, 28.94], [5.06, 5.13, 28.04], [2.47, 3.84, 26.97], [2.48, 1.24, 26.98], [5.06, 2.54, 26.17], [3.84, 5.13, 25.07], [1.11, 5.13, 25.06], [2.47, 2.53, 24.15]], "relaxed_positions_A": [[0.0, 0.0, 6.64], [2.59, 2.59, 6.62], [2.6, 2.6, 10.28], [5.17, 0.0, 10.29], [0.0, 0.0, 13.94], [2.59, 2.59, 13.94], [2.55, 2.57, 17.52], [5.14, 5.15, 17.68], [5.08, 5.13, 21.56], [2.5, 2.54, 21.07], [1.18, 2.54, 36.59], [3.8, 2.54, 36.57], [5.08, 5.13, 35.97], [2.48, 3.85, 34.74], [2.48, 1.22, 34.75], [5.07, 2.54, 33.86], [3.8, 5.13, 32.86], [1.17, 5.13, 32.85], [2.49, 2.54, 31.88], [5.07, 1.25, 30.89], [5.07, 3.83, 30.89], [2.48, 5.13, 29.92], [1.2, 2.54, 28.96], [3.77, 2.54, 28.96], [5.07, 5.13, 28.03], [2.48, 3.84, 26.97], [2.48, 1.24, 26.97], [5.07, 2.54, 26.18], [3.84, 5.13, 25.1], [1.13, 5.13, 25.1], [2.48, 2.54, 24.15]], "largest_force_eV_per_A": 0.026}, "run_times": ["structure search with the learned potential PET-MAD and D3 (31 atoms): 103 s on 16 vCPUs (AMD EPYC).", "r²SCAN+rVV10 potentials and edges of a bulk crystal in our DFT code (2 atoms): 3 s on 16 vCPUs (AMD EPYC).", "HSE06 band edges of a bulk crystal in our DFT code (2 atoms): 5 s on 16 vCPUs (AMD EPYC).", "r²SCAN+rVV10 relaxation of a slab in our DFT code, 7 runs (10 to 31 atoms): 30 to 163 s each on 16 vCPUs (Intel Xeon).", "r²SCAN+rVV10 single point of a slab in our DFT code, 7 runs (10 to 31 atoms): 18 to 122 s each on 16 vCPUs (Intel Xeon)."]}